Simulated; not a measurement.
{"reaction": "InF3 + N2H4 → In(NH2NH)F2 + HF", "what": "Protolysis in the gas: the NH2NH of N2H4 takes the place of F on In, and that leaves with its H.", "about": "One reaction of two uncharged molecules in the gas. The first is a precursor for atomic layer or chemical vapour deposition, a fragment of one or the product of its earlier exchanges, and the other a co-reactant, etchant, by-product or radical that it may meet. Such reactions run where doses overlap, and are only analogues of those on a surface. The reaction was listed by rule, so the same pair may react faster in another way, and its molecules may never have been made. Each is taken as a monomer, though some, such as BH3 and many of Al's, dimerise. Formulas show which atoms are joined, and no multiple bonds.", "method": {"program": "PySCF 2.15.1, in Gaussian basis sets with density fitting. Elements beyond Kr have scalar-relativistic core potentials, and lighter ones no relativity.", "search": "The learned potential OrbMol-v2 searched each molecule's shapes, conformers and spins. It sought the path from random guesses with the bonds half made, and by drawing the free molecules together, and followed each saddle down on both sides. Isomers of one complex are taken to interconvert freely.", "structures": "The lowest few forms of each molecule and the lowest path's saddles were relaxed in ωB97X-D3(BJ), in def2-TZVP with def2-SVP on C and H. So were that path's intermediates, and the reactants' complex and the deepest one where the potential binds them by over 34 kJ/mol, in one whole spin. That functional also gave the harmonic vibrations (by finite differences), the dipoles, the Mayer bond orders and the Hirshfeld charges, whose free atoms are spherical, spin-restricted Hartree–Fock ones.", "energies": "Single points on those structures in def2-TZVPD, with no counterpoise correction. ωB97M-V is the main method, and each molecule has the spin that is lowest in it. Open shells are unrestricted, and so is a singlet saddle, pair's complex or molecule with a partly filled d shell, where ωB97X-D3(BJ) finds that lower. Those states were tested for stability only in that functional, from which the others start. The d⁰ molecules of Cr, Ru and Os were tested too, unless a doubt says otherwise, but are taken as open shells only where all four functionals prefer that by 8 kJ/mol or more, since exact exchange favours it. Other singlet molecules are restricted and untested. r²SCAN has no exact exchange, and usually puts barriers too low. Spin–orbit coupling is left out, but for the levels of free O, OH and halogen atoms, which are from separate first-order PBE0 runs in our DFT code.", "CCSD(T)": "On restricted Hartree–Fock orbitals with a frozen core, in def2-TZVPP, plus MP2's change on going to def2-QZVPP. It isn't extrapolated to a complete basis. Transition metals' outer s and p shells, and the d shells of Ga to Br and In to I, are correlated in these valence bases with no counterpoise correction, which overbinds their saddles and complexes (by up to 26 kJ/mol, or 39%, in a few tests in MP2).", "thermal_terms": "Ideal gases at 1 bar, of rigid rotors with unscaled harmonic vibrations, each in one conformer. The entropy of modes under about 100 cm⁻¹ is damped by Grimme's formula. All the methods share these terms.", "rates": "Transition-state theory from the free reactants over each saddle, with Eckart's tunnelling. That is in series with their meeting, as hard spheres 5 Å across, and with the products' parting, by detailed balance with such a meeting (or for a single product, with its falling apart at kT/h). They're forward rates, in the limit of high pressure, with any complex in a steady state. An error of 10 kJ/mol changes one eightfold at 300 °C. The shared entropies' error can be tenfold too, and isn't in the spread."}, "known_errors": ["Against measurements on small molecules, ωB97M-V missed three of our five marks. Its reaction enthalpies are off by 7 kJ/mol on average (8%) in 27 cases with no transition metal, which passed, and by 20 (24%) in 14 with one, which missed. Its 16 rates of abstraction are off threefold on average, which passed. Its 12 other rates are off twentyfold, and their changes between like cases by 106%, which missed. The worst are its only two of transition metals: Ti(NMe2)4 with NH3 is ten million times too slow, for no known reason, and Fe(CO)4 with H2, which changes spin, 20,000 times too fast. Its 20 activation energies are off by 7 kJ/mol (42%), which missed. In that order CCSD(T), which lacks that Ti case, is off by 6%, 16%, elevenfold, eightfold and 21%. Four more cases have no calculated rate. Nearly all the rates are of silanes and germanes, and none is of Mo, W, Ru, Rh or Ir, nor of an exchange between centres, a silylation, an addition to an oxo or a transfer of O.", "In 47 random cases with a rate, most of them small, a separate search from other random starts gave one over ten times higher in 1 (2%), by 300,000 times, and over ten times lower in 2.", "DFT refines only the potential's lowest saddle for a stage, unless that fails. "], "molecules": {"InF3": {"spin": "singlet", "reacting_bonds": ["In–F 1.92 Å, order 0.91"], "charges_e": ["In +0.99"], "dipole_D": 0.01, "symmetry_number": 6}, "N2H4": {"spin": "singlet", "reacting_bonds": ["H–N 1.02 Å, order 0.99"], "dipole_D": 2.04, "symmetry_number": 2}, "In(NH2NH)F2": {"spin": "singlet", "reacting_bonds": ["In–N 1.98 Å, order 1.10; summed over that group's 2 donor atoms, 1.13"], "charges_e": ["In +0.86"], "dipole_D": 5.01, "symmetry_number": 1}, "HF": {"spin": "singlet", "reacting_bonds": ["H–F 0.93 Å, order 0.97"], "dipole_D": 1.9, "symmetry_number": 1}}, "reaction_enthalpy_at_298_K_kJ_mol": {"ωB97M-V": 30.4, "PW6B95-D3(BJ)": 30.5, "PBE0-D3(BJ)": 26.9, "r²SCAN-D4": 34.2, "CCSD(T)": 24.6, "range": "9.6 kJ/mol, 33% of their mean size", "signs": "agree"}, "of_which_zero_point_kJ_mol": -8.9, "reaction_entropy_at_298_K_J_mol_K": 1.3, "ωB97M-V_reaction_free_energy_at_1_bar_kJ_mol": {"100 °C": 30.2, "200 °C": 30.2, "300 °C": 30.1, "400 °C": 29.8}, "paths": [{"whole_spin": "singlet", "tries": 72, "path": "The lowest found. A lower one may exist.", "stages": [{"no_barrier": "On the potential the free products can fall together into the reactants' complex with no barrier. ωB97X-D3(BJ) single points at 21 places on that approach, from +8 to -204 kJ/mol over those molecules in their lowest spins, show none over 4 kJ/mol, though one between two of them wouldn't show, and that functional and basis tend to bind more than ωB97M-V does."}], "lowest_complexes_found": [{"what": "the reactants' complex", "enthalpy_over_the_free_reactants_at_298_K_kJ_mol": {"ωB97M-V": -145.9, "PW6B95-D3(BJ)": -140.0, "PBE0-D3(BJ)": -144.2, "r²SCAN-D4": -147.8, "range": "7.8 kJ/mol, 5% of their mean size", "signs": "agree"}, "entropy_at_298_K_J_mol_K": -143.3, "parting": ["In–F 1.96 Å, order 0.77", "H–N 1.02 Å, order 0.97"], "forming": ["In–N 2.26 Å, order 0.45; summed over that group's 2 donor atoms, 0.48", "H–F 2.10 Å, order 0.04"], "charge_on_the_first_reactants_atoms_e": -0.29}]}], "rates": {"no_saddle": "The methods enter only by the reaction's free energy, so their agreement says nothing of the rate's error.", "°C": [100, 200, 300, 400], "log10_rate_constant_cm3_per_molecule_and_s": {"ωB97M-V": [-13.5, -12.6, -11.9, -11.5], "PW6B95-D3(BJ)": [-13.5, -12.6, -11.9, -11.5], "PBE0-D3(BJ)": [-13.0, -12.2, -11.6, -11.2], "r²SCAN-D4": [-14.0, -13.0, -12.3, -11.8], "CCSD(T)": [-12.7, -11.9, -11.4, -11.0], "range": [1.3, 1.1, 0.9, 0.8]}, "ωB97M-V_log10_chance_per_collision": [-4.1, -3.2, -2.7, -2.2], "ωB97M-V_limited_at_300_°C_by": "the products' parting, so this is only a ceiling, and the need to line up can make the real rate far lower"}, "doubts": ["Some of these results are doubtful; see the notes after them."], "notes_on_the_results": {"doubts": ["At 100 °C and 1 bar a complex's free energy in ωB97M-V is 92 kJ/mol under both the free reactants' and the products'. So once collisions have cooled it the pair can be held there, and the products may come far more slowly than this rate, which counts only free reactants."]}, "run_times": ["search over shapes, conformers and spins, with the learned potential OrbMol-v2, 4 runs (2 to 8 atoms): 12 to 23 s each on 4 vCPUs (AMD EPYC).", "ωB97X-D3(BJ) relaxations and vibrations, and single points in four functionals, in PySCF, 3 runs (2 to 6 atoms): 10 to 51 s each on 4 vCPUs (AMD EPYC).", "ωB97X-D3(BJ) relaxations and vibrations, and single points in four functionals, in PySCF (8 atoms): 322 s on 8 vCPUs (AMD EPYC).", "search for a reaction's path, with the learned potential OrbMol-v2 (10 atoms): 256 s on 16 vCPUs (AMD EPYC).", "ωB97X-D3(BJ) single points along a path, in PySCF (10 atoms): 131 s on 8 vCPUs (AMD EPYC).", "ωB97X-D3(BJ) relaxation of a complex, its vibrations, and single points in four functionals, in PySCF (10 atoms): 393 s on 8 vCPUs (Intel Xeon).", "CCSD(T) in a triple-zeta basis, and MP2 in that and a quadruple-zeta one, in PySCF, 3 runs (2 to 6 atoms): 4 to 72 s each on 4 vCPUs (AMD EPYC).", "CCSD(T) in a triple-zeta basis, and MP2 in that and a quadruple-zeta one, in PySCF (8 atoms): 511 s on 8 vCPUs (AMD EPYC)."]}